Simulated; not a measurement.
{"formula": "K3NaOsO6", "space_group": "R-3c", "property": "magnetic ground state among collinear orders", "method": {"name": "r²SCAN", "program": "dft", "known_error": "On insulators without a U in our tests, it told rightly whether a magnet has a net moment or is an antiferromagnet in 124 of 135, missed measured ordered moments by 0.4 μB on average, and gave an order to 9 of 22 that really have none. Its competing phases and elements may have used any of our builds. Put on one zero, their energies agreed within 0.13 meV per atom in nine of ten, but about one magnetic run in fifty ended in another state."}, "notes": ["The values leave out spin–orbit coupling.", "The gap in r²SCAN is typically 20 to 30% too narrow, by our tests."], "values": {"magnetic_order": "none", "kind_of_order_is_decided_in_this_method": true, "net_moment_μB_per_formula_unit": 0.0}, "structure": {"cell": {"a": 10.171, "c": 11.664}, "sites": [["K", "18e", 0.353, 0, 0.25], ["Na", "6a", 0, 0, 0.25], ["Os", "6b", 0, 0, 0], ["O", "36f", 0.016, 0.1554, 0.407]], "relaxed_in": "r²SCAN", "starting_structure": "a guess, made by putting other elements into another crystal's structure, and relaxing or resizing it with learned potentials"}, "ground_state": {"method": "r²SCAN", "program": "dft", "energy_above_hull_meV_per_atom": 0}, "notes_on_the_results": {"notes": ["No moments survive from a start with parallel spins."]}}